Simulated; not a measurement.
{"material": "R-3m Sb(01-15) on C2/m Zn₂V₂O₇(110)", "family": "metals on semiconductors and insulators", "design": {"substrate": "Zn2V2O7", "film": "Sb", "fit": 1}, "method": "One abrupt interface between two stoichiometric slabs in vacuum, at 0 K, with the film strained to the substrate. Indices are on the axes of each space group's standard setting. Each crystal was relaxed beforehand in r²SCAN+rVV10 in VASP. The learned potential PET-MAD ranked its faces and endings, and with D3 chose the arrangement, and but for magnetic metals and some other magnets set the film's thinning and inner displacements and each slab's far face, which DFT holds as they are. r²SCAN+rVV10 in our DFT code (PAW, 480 eV, dipole correction) relaxed up to 6 Å on each side of the interface, and the same atoms of each slab alone, for up to three pairs of endings. The values are those of the pair with the highest work of separation less the cost of its two cuts, which is the potential's less what the bare slabs gain in DFT. Band edges are those of the unstrained bulk crystals in HSE06, plus any spin–orbit shift from r²SCAN in VASP, lined up by the atoms' potentials in each slab's middle, and followed to the interface along any field there.", "check_against_measurements": {"summary": "The barriers were compared with published measurements on 249 pairs, whatever face was measured and with a pair's two barriers related by its measured gap, and were 0.45 eV off for electrons and 0.53 for holes (root mean square), with the largest misses on wide gaps. Their differences between two substrates under one metal beat predicting none, though for electrons only narrowly without the gaps of over 5 eV, but those between two metals on one substrate didn't: they were 0.44 eV off against 0.38, though 70% of those measured at 0.2 eV or more had the right sign. The works were compared with those of 62 pairs, mostly from liquid drops on ceramics or glass and then raised by 28% (the median by which the solid metals' calculated surface energies exceed their liquids' measured surface tensions), and were 0.76 J/m² too high on average, most of all on nitrides, SiC and diamond, and their differences were worse than predicting none (1.04 against 0.54 J/m²). The dipole is unchecked. Where two metals' barriers were calculated to differ by 0.65 eV or more, the measured difference was typically a third of that, so a ranking of metals is the calculation's, and may not hold in real contacts. The 25 electron barriers that were calculated at 0.6 eV or less, with 1.5 eV or more for holes, were 0.5 eV too low on average. About a fifth of the library was added after this comparison: most of its magnets, ordered alloys and semimetals, every crystal of over 24 atoms, and those with Pr, Nd or a noble gas. Eleven electron barriers with those metals, seven of them Cr's, were then 0.77 eV off, or 0.43 without Cr on BN, which was 2.2 eV too low. Three more were stopped unfinished.", "properties": {"electron barrier": {"bar": "missed, with an error in a change of substrate of 0.63 eV, against a bar of 0.40 and 1.31 for predicting no change", "least_change_taken_as_resolved": "0.65 eV"}, "hole barrier": {"bar": "missed, with an error in a change of substrate of 0.80 eV, against a bar of 0.40 and 1.71 for predicting no change", "least_change_taken_as_resolved": "0.8 eV"}}, "failed": {"a barrier's change between two metals on one substrate": "an error of 0.44 eV, against a bar of 0.40 and 0.38 for predicting no change", "work of separation": "an error in a change of 1.04 J/m², against a bar of 0.45 and 0.54 for predicting no change"}}, "known_limit": "Against measurements of liquid metals on crystals with a gap, this method's works of separation did worse than predicting no change. They are those of ideal, clean faces, and can be many times the measured ones, above all on diamond, SiC and nitrides.", "warnings": ["Nothing tests how far the two crystals would react in time, or whether this interface could be grown. Other faces, endings or oxygen contents can give very different values."], "caution": "Some of these results are doubtful; see the notes after them.", "substrate": {"formula": "Zn2V2O7", "space_group": "C2/m", "lattice_lengths_A": [6.448, 8.465, 4.968], "face": "(110)", "cells_in_the_ending": 1, "outer_planes_before_relaxing": "O₂, Zn at 0.6 Å, V at 0.9 Å, O₂ at 2.0 Å", "on_the_relaxed_bare_face": "each element's outermost atom lies at a depth of 0.0 Å for O, 0.6 Å for Zn and 0.9 Å for V", "hse06_gap_eV": 3.45, "r2scan_rvv10_gap_without_spin_orbit_coupling_eV": 2.27, "spin_orbit_coupling_included": true, "bare_ionisation_energy_eV": 8.25, "bare_electron_affinity_eV": 4.8}, "film": {"formula": "Sb", "space_group": "R-3m", "lattice_lengths_A": [4.33, 4.33, 11.337], "face": "(01-15)", "cells_in_the_ending": 1, "outer_planes_before_relaxing": "Sb, Sb at 0.7 Å, Sb at 1.9 Å, Sb at 2.6 Å", "note": "The lattice lengths are the unstrained crystal's, and the bare levels the strained film's.", "bare_work_function_eV": 4.2}, "fit": "4 cells of Sb(01-15) on 5 of Zn₂V₂O₇(110), with [1-321] along [1-1-2], in 130.7 Å² and 268 atoms; the film is strained by +2.3% and +1.0% in the plane and −1.1% along its normal", "values": {"electron_barrier_eV": 0.39, "hole_barrier_eV": 3.06, "work_of_separation_J_per_m2": 0.33, "shortest_distance_across_A": 2.71, "interface_dipole_eV": -0.99}, "standard_errors": {"electron_barrier_eV": 0.2, "hole_barrier_eV": 0.2, "interface_dipole_eV": 0.2}, "definitions": {"electron_barrier_eV": "The substrate's conduction edge less the Fermi level.", "hole_barrier_eV": "The Fermi level less the substrate's valence edge.", "work_of_separation_J_per_m2": "The energy to part the interface into two relaxed slabs, with the film still strained.", "shortest_distance_across_A": "The shortest distance between an atom of the substrate and one of the film.", "interface_dipole_eV": "How far joining raises the film's levels against the substrate's, from where a common vacuum level puts them.", "standard_errors": "Rough allowances for tied endings, a field in a slab, charge in r²SCAN's bands or a semimetal's gap on the k-mesh. They aren't statistical, and leave out the method's own error."}, "search": ["the learned potential PET-MAD, with D3's dispersion, relaxed 32 placings, and has a work of separation of 0.41 J/m² for this one", "Zn₂V₂O₇ ends, before relaxing and in one cell of its face, in O₂, Zn at 0.6 Å, V at 0.9 Å, O₂ at 2.0 Å", "Sb ends, before relaxing and in one cell of its face, in Sb, Sb at 0.7 Å, Sb at 1.9 Å, Sb at 2.6 Å"], "other_endings": [], "bonding": "shortest distance across 2.71 Å (Sb–Zn, the film's atom first); contacts within 1.17 times their covalent radii and 0.7 Å of both atoms' shortest: Sb–Zn 0.8 per nm² at 2.71 Å", "structure": {"cell_A": [[-5.748, 5.263, 0.0], [-13.342, -10.526, 0.0], [0.0, 0.0, 44.8]], "symbols": "O O Zn V O O O V Zn O O O O Zn V O O O V Zn O O O O Zn V O O O V Zn O O O O Zn V O O O V Zn O O O O Zn V O O O V Zn O O O O Zn V O O O V Zn O O O O Zn V O O O V Zn O O O O Zn V O O O V Zn O O O O Zn V O O O V Zn O O O O Zn V O O O V Zn O O O O Zn V O O O V Zn O O O O Zn V O O O V Zn O O O O Zn V O O O V Zn O O O O Zn V O O O V Zn O O O O Zn V O O O V Zn O O O O Zn V O O O V Zn O O O O Zn V O O O V Zn O O O O Zn V O O O V Zn O O O O Zn V O O O V Zn O O O O Zn V O O O V Zn O O Sb Sb Sb Sb Sb Sb Sb Sb Sb Sb Sb Sb Sb Sb Sb Sb Sb Sb Sb Sb Sb Sb Sb Sb Sb Sb Sb Sb Sb Sb Sb Sb Sb Sb Sb Sb Sb Sb Sb Sb Sb Sb Sb Sb Sb Sb Sb Sb", "substrate_atoms": 220, "positions_from_the_learned_potential_A": [[-14.52, -2.87, 6.68], [-11.42, -5.19, 6.81], [-13.12, -1.6, 7.32], [-10.65, -3.84, 7.54], [-11.81, -2.81, 8.29], [-9.71, -4.51, 8.85], [-13.74, -1.31, 9.17], [-8.92, -5.48, 10.06], [-12.3, -2.49, 10.32], [-12.97, -4.3, 10.86], [-11.06, -0.95, 10.89], [-13.55, -1.5, 11.72], [-10.81, -3.4, 11.86], [-11.5, -5.22, 12.27], [-9.89, -2.19, 12.63], [-10.81, -1.1, 13.56], [-13.98, -3.09, 13.84], [-12.18, -5.07, 14.13], [-13.1, -3.99, 15.06], [-11.5, -0.96, 15.42], [-12.18, -2.78, 15.83], [-9.46, -4.67, 15.98], [-11.97, -5.23, 16.74], [-10.03, -1.85, 16.89], [-10.72, -3.68, 17.3], [-8.33, -5.91, 17.66], [-9.25, -4.82, 18.59], [-13.2, -1.54, 18.87], [-11.4, -3.53, 19.16], [-12.32, -2.44, 20.09], [-9.94, -4.68, 20.45], [-11.36, -1.27, 20.88], [-13.61, -3.17, 20.98], [-11.14, -3.75, 21.87], [-8.49, -5.58, 21.68], [-10.01, -2.11, 22.3], [-12.53, -4.43, 22.7], [-13.6, -3.35, 23.46], [-12.42, -0.58, 23.46], [-10.36, -2.08, 24.35], [-11.69, -1.12, 24.9], [-14.34, -3.11, 25.24], [-9.86, -4.72, 26.07], [-12.84, -1.98, 25.84], [-9.55, -2.87, 6.68], [-12.2, 0.08, 6.81], [-8.16, -1.6, 7.32], [-5.69, -3.84, 7.54], [-6.84, -2.81, 8.29], [-10.49, 0.75, 8.85], [-8.77, -1.31, 9.17], [-9.7, -0.21, 10.06], [-7.33, -2.49, 10.32], [-8.0, -4.3, 10.86], [-6.09, -0.95, 10.89], [-8.58, -1.5, 11.72], [-5.84, -3.4, 11.86], [-12.28, 0.04, 12.27], [-4.92, -2.19, 12.63], [-5.84, -1.1, 13.56], [-9.01, -3.09, 13.84], [-7.22, -5.07, 14.13], [-8.13, -3.99, 15.06], [-6.53, -0.96, 15.42], [-7.22, -2.78, 15.83], [-10.24, 0.59, 15.98], [-7.0, -5.23, 16.74], [-5.06, -1.85, 16.89], [-5.75, -3.68, 17.3], [-9.11, -0.65, 17.66], [-10.03, 0.44, 18.59], [-8.23, -1.54, 18.87], [-6.44, -3.53, 19.16], [-7.35, -2.44, 20.09], [-10.72, 0.59, 20.45], [-6.36, -1.28, 20.85], [-8.6, -3.1, 21.14], [-6.1, -3.73, 21.87], [-9.22, -0.32, 21.95], [-4.94, -2.14, 22.39], [-7.5, -4.51, 22.57], [-8.21, -3.64, 23.78], [-7.67, -0.09, 24.04], [-5.59, -1.88, 24.41], [-6.65, -0.8, 25.24], [-9.0, -3.06, 25.47], [-11.15, 0.27, 25.71], [-7.68, -1.77, 26.2], [-4.58, -2.87, 6.68], [-7.23, 0.08, 6.81], [-3.19, -1.6, 7.32], [-6.47, 1.42, 7.54], [-7.62, 2.46, 8.29], [-5.52, 0.75, 8.85], [-3.81, -1.31, 9.17], [-4.74, -0.21, 10.06], [-8.11, 2.77, 10.32], [-8.78, 0.96, 10.86], [-6.87, 4.31, 10.89], [-3.61, -1.5, 11.72], [-6.62, 1.87, 11.86], [-7.31, 0.04, 12.27], [-5.7, 3.07, 12.63], [-6.62, 4.16, 13.56], [-4.04, -3.09, 13.84], [-8.0, 0.19, 14.13], [-8.92, 1.28, 15.06], [-1.56, -0.96, 15.42], [-8.0, 2.48, 15.83], [-5.27, 0.59, 15.98], [-7.78, 0.04, 16.74], [-5.84, 3.41, 16.89], [-6.53, 1.59, 17.3], [-4.14, -0.65, 17.66], [-5.06, 0.44, 18.59], [-3.26, -1.54, 18.87], [-7.22, 1.73, 19.16], [-8.13, 2.82, 20.09], [-5.75, 0.59, 20.45], [-7.19, 3.96, 20.9], [-9.38, 2.08, 21.08], [-6.9, 1.47, 21.96], [-4.13, -0.39, 22.09], [-5.63, 3.09, 22.39], [-8.34, 0.89, 22.73], [-9.25, 2.0, 23.67], [-2.59, -0.09, 24.4], [-6.11, 3.46, 24.37], [-1.18, -0.63, 25.36], [-4.56, -3.31, 25.28], [-5.78, 0.49, 25.98], [-7.42, 3.89, 26.74], [-5.36, 2.39, 6.68], [-2.26, 0.08, 6.81], [-17.31, -6.86, 7.32], [-14.84, -9.1, 7.54], [-16.0, -8.07, 8.29], [-13.89, -9.78, 8.85], [-4.59, 3.95, 9.17], [-18.86, -5.48, 10.06], [-3.14, 2.77, 10.32], [-3.81, 0.96, 10.86], [-15.25, -6.21, 10.89], [-4.39, 3.76, 11.72], [-15.0, -8.66, 11.86], [-2.34, 0.04, 12.27], [-14.08, -7.45, 12.63], [-15.0, -6.37, 13.56], [-4.83, 2.17, 13.84], [-3.03, 0.19, 14.13], [-3.95, 1.28, 15.06], [-15.68, -6.22, 15.42], [-3.03, 2.48, 15.83], [-13.65, -9.93, 15.98], [-2.82, 0.04, 16.74], [-14.22, -7.12, 16.89], [-14.9, -8.94, 17.3], [-18.26, -5.91, 17.66], [-13.43, -10.08, 18.59], [-17.39, -6.81, 18.87], [-2.25, 1.73, 19.16], [-3.17, 2.82, 20.09], [-0.78, 0.59, 20.45], [-15.55, -6.59, 20.96], [-4.47, 2.1, 20.96], [-1.89, 1.39, 22.04], [-18.4, -5.59, 21.83], [-14.13, -7.44, 22.37], [-3.2, 0.71, 22.96], [-4.18, 1.95, 23.57], [-16.76, -5.45, 23.84], [-14.55, -7.03, 24.47], [-15.83, -6.09, 25.13], [-4.96, 2.17, 25.36], [-13.57, -9.82, 25.8], [-16.86, -7.09, 26.06], [-13.74, -8.14, 6.68], [-16.39, -5.19, 6.81], [-12.34, -6.86, 7.32], [-15.62, -3.84, 7.54], [-11.03, -8.07, 8.29], [-14.67, -4.51, 8.85], [-12.96, -6.58, 9.17], [-13.89, -5.48, 10.06], [-11.52, -7.76, 10.32], [-12.19, -9.56, 10.86], [-10.28, -6.21, 10.89], [-12.77, -6.76, 11.72], [-15.78, -3.4, 11.86], [-16.46, -5.22, 12.27], [-14.86, -2.19, 12.63], [-10.03, -6.37, 13.56], [-13.2, -8.35, 13.84], [-17.15, -5.07, 14.13], [-12.32, -9.25, 15.06], [-10.72, -6.22, 15.42], [-11.4, -8.04, 15.83], [-14.43, -4.67, 15.98], [-16.94, -5.23, 16.74], [-9.25, -7.12, 16.89], [-15.68, -3.68, 17.3], [-13.3, -5.91, 17.66], [-14.22, -4.82, 18.59], [-12.42, -6.81, 18.87], [-16.37, -3.53, 19.16], [-11.54, -7.71, 20.09], [-14.9, -4.68, 20.45], [-10.65, -6.55, 20.94], [-12.84, -8.43, 20.98], [-16.07, -3.77, 21.82], [-13.34, -5.66, 21.91], [-14.91, -2.1, 22.29], [-17.48, -4.4, 22.61], [-12.55, -8.45, 23.48], [-11.8, -5.2, 24.1], [-9.66, -6.95, 24.3], [-10.7, -5.94, 25.22], [-13.03, -8.05, 25.33], [-15.19, -4.7, 25.93], [-11.66, -6.97, 26.18], [-2.73, 1.26, 38.12], [-2.08, -1.49, 37.41], [-6.47, 0.66, 36.34], [-3.93, 1.86, 35.59], [-2.68, -1.21, 34.57], [-0.11, -0.02, 33.83], [-4.88, 2.33, 32.24], [-4.16, -0.43, 31.57], [-1.04, 0.46, 30.55], [-6.11, 3.01, 29.7], [-4.87, -0.05, 28.8], [-2.32, 1.18, 28.08], [-4.63, -2.69, 38.12], [-9.73, -0.17, 37.41], [-8.37, -3.29, 36.34], [-5.83, -2.09, 35.59], [-10.32, 0.11, 34.57], [-7.76, 1.3, 33.83], [-6.73, -1.6, 32.29], [-6.08, -4.35, 31.53], [-8.63, 1.76, 30.42], [-8.03, -1.03, 29.78], [-6.74, -4.14, 28.71], [-4.27, -2.79, 27.98], [-12.27, -1.37, 38.12], [-11.62, -4.12, 37.41], [-10.27, -7.23, 36.34], [-7.73, -6.03, 35.59], [-12.22, -3.84, 34.57], [-9.66, -2.65, 33.83], [-8.63, -5.55, 32.34], [-13.75, -3.04, 31.62], [-10.52, -2.17, 30.78], [-9.96, -4.89, 29.88], [-14.35, -2.73, 28.83], [-11.72, -1.67, 28.26], [-14.17, -5.32, 38.12], [-13.52, -8.06, 37.41], [-17.92, -5.92, 36.34], [-15.38, -4.72, 35.59], [-14.12, -7.79, 34.57], [-11.56, -6.6, 33.83], [-16.32, -4.23, 32.35], [-15.63, -6.98, 31.66], [-12.47, -6.11, 30.68], [-11.84, -8.82, 29.84], [-16.29, -6.63, 28.9], [-13.71, -5.48, 28.17]], "relaxed_positions_A": [[-14.52, -2.87, 6.68], [-11.42, -5.19, 6.81], [-13.12, -1.6, 7.32], [-10.65, -3.84, 7.54], [-11.81, -2.81, 8.29], [-9.71, -4.51, 8.85], [-13.74, -1.31, 9.17], [-8.92, -5.48, 10.06], [-12.3, -2.49, 10.32], [-12.97, -4.3, 10.86], [-11.06, -0.95, 10.89], [-13.55, -1.5, 11.72], [-10.81, -3.4, 11.86], [-11.5, -5.22, 12.27], [-9.89, -2.19, 12.63], [-10.81, -1.1, 13.56], [-13.98, -3.09, 13.84], [-12.18, -5.07, 14.13], [-13.1, -3.99, 15.06], [-11.5, -0.96, 15.42], [-12.18, -2.78, 15.83], [-9.46, -4.67, 15.98], [-11.97, -5.23, 16.74], [-10.03, -1.85, 16.89], [-10.72, -3.68, 17.3], [-8.33, -5.91, 17.66], [-9.25, -4.82, 18.59], [-13.2, -1.54, 18.87], [-11.4, -3.53, 19.16], [-12.32, -2.44, 20.09], [-9.94, -4.68, 20.45], [-11.38, -1.25, 20.86], [-13.63, -3.16, 20.98], [-11.17, -3.72, 21.82], [-8.5, -5.58, 21.68], [-10.0, -2.1, 22.29], [-12.54, -4.42, 22.66], [-13.6, -3.38, 23.46], [-12.39, -0.59, 23.4], [-10.32, -2.07, 24.31], [-11.67, -1.11, 24.87], [-14.32, -3.11, 25.26], [-9.87, -4.71, 26.02], [-12.83, -1.96, 25.77], [-9.55, -2.87, 6.68], [-12.2, 0.08, 6.81], [-8.16, -1.6, 7.32], [-5.69, -3.84, 7.54], [-6.84, -2.81, 8.29], [-10.49, 0.75, 8.85], [-8.77, -1.31, 9.17], [-9.7, -0.21, 10.06], [-7.33, -2.49, 10.32], [-8.0, -4.3, 10.86], [-6.09, -0.95, 10.89], [-8.58, -1.5, 11.72], [-5.84, -3.4, 11.86], [-12.28, 0.04, 12.27], [-4.92, -2.19, 12.63], [-5.84, -1.1, 13.56], [-9.01, -3.09, 13.84], [-7.22, -5.07, 14.13], [-8.13, -3.99, 15.06], [-6.53, -0.96, 15.42], [-7.22, -2.78, 15.83], [-10.24, 0.59, 15.98], [-7.0, -5.23, 16.74], [-5.06, -1.85, 16.89], [-5.75, -3.68, 17.3], [-9.11, -0.65, 17.66], [-10.03, 0.44, 18.59], [-8.23, -1.54, 18.87], [-6.44, -3.53, 19.16], [-7.35, -2.44, 20.09], [-10.72, 0.59, 20.45], [-6.39, -1.26, 20.83], [-8.61, -3.1, 21.13], [-6.12, -3.7, 21.83], [-9.24, -0.31, 21.89], [-4.93, -2.15, 22.43], [-7.48, -4.52, 22.56], [-8.17, -3.66, 23.78], [-7.64, -0.14, 23.95], [-5.56, -1.87, 24.4], [-6.65, -0.8, 25.2], [-8.99, -3.05, 25.45], [-11.15, 0.29, 25.65], [-7.69, -1.74, 26.16], [-4.58, -2.87, 6.68], [-7.23, 0.08, 6.81], [-3.19, -1.6, 7.32], [-6.47, 1.42, 7.54], [-7.62, 2.46, 8.29], [-5.52, 0.75, 8.85], [-3.81, -1.31, 9.17], [-4.74, -0.21, 10.06], [-8.11, 2.77, 10.32], [-8.78, 0.96, 10.86], [-6.87, 4.31, 10.89], [-3.61, -1.5, 11.72], [-6.62, 1.87, 11.86], [-7.31, 0.04, 12.27], [-5.7, 3.07, 12.63], [-6.62, 4.16, 13.56], [-4.04, -3.09, 13.84], [-8.0, 0.19, 14.13], [-8.92, 1.28, 15.06], [-1.56, -0.96, 15.42], [-8.0, 2.48, 15.83], [-5.27, 0.59, 15.98], [-7.78, 0.04, 16.74], [-5.84, 3.41, 16.89], [-6.53, 1.59, 17.3], [-4.14, -0.65, 17.66], [-5.06, 0.44, 18.59], [-3.26, -1.54, 18.87], [-7.22, 1.73, 19.16], [-8.13, 2.82, 20.09], [-5.75, 0.59, 20.45], [-7.21, 3.98, 20.87], [-9.39, 2.1, 21.07], [-6.92, 1.51, 21.91], [-4.16, -0.39, 22.05], [-5.63, 3.1, 22.38], [-8.35, 0.89, 22.69], [-9.26, 1.96, 23.67], [-2.6, -0.11, 24.33], [-6.11, 3.44, 24.31], [-1.18, -0.65, 25.32], [-4.51, -3.27, 25.35], [-5.83, 0.52, 25.92], [-7.41, 3.85, 26.67], [-5.36, 2.39, 6.68], [-2.26, 0.08, 6.81], [-17.31, -6.86, 7.32], [-14.84, -9.1, 7.54], [-16.0, -8.07, 8.29], [-13.89, -9.78, 8.85], [-4.59, 3.95, 9.17], [-18.86, -5.48, 10.06], [-3.14, 2.77, 10.32], [-3.81, 0.96, 10.86], [-15.25, -6.21, 10.89], [-4.39, 3.76, 11.72], [-15.0, -8.66, 11.86], [-2.34, 0.04, 12.27], [-14.08, -7.45, 12.63], [-15.0, -6.37, 13.56], [-4.83, 2.17, 13.84], [-3.03, 0.19, 14.13], [-3.95, 1.28, 15.06], [-15.68, -6.22, 15.42], [-3.03, 2.48, 15.83], [-13.65, -9.93, 15.98], [-2.82, 0.04, 16.74], [-14.22, -7.12, 16.89], [-14.9, -8.94, 17.3], [-18.26, -5.91, 17.66], [-13.43, -10.08, 18.59], [-17.39, -6.81, 18.87], [-2.25, 1.73, 19.16], [-3.17, 2.82, 20.09], [-0.78, 0.59, 20.45], [-15.57, -6.57, 20.94], [-4.48, 2.11, 20.95], [-1.91, 1.42, 22.0], [-18.41, -5.58, 21.78], [-14.13, -7.43, 22.39], [-3.21, 0.71, 22.92], [-4.17, 1.94, 23.56], [-16.76, -5.48, 23.77], [-14.55, -7.04, 24.44], [-15.85, -6.1, 25.1], [-4.96, 2.18, 25.35], [-13.56, -9.84, 25.75], [-16.89, -7.07, 26.01], [-13.74, -8.14, 6.68], [-16.39, -5.19, 6.81], [-12.34, -6.86, 7.32], [-15.62, -3.84, 7.54], [-11.03, -8.07, 8.29], [-14.67, -4.51, 8.85], [-12.96, -6.58, 9.17], [-13.89, -5.48, 10.06], [-11.52, -7.76, 10.32], [-12.19, -9.56, 10.86], [-10.28, -6.21, 10.89], [-12.77, -6.76, 11.72], [-15.78, -3.4, 11.86], [-16.46, -5.22, 12.27], [-14.86, -2.19, 12.63], [-10.03, -6.37, 13.56], [-13.2, -8.35, 13.84], [-17.15, -5.07, 14.13], [-12.32, -9.25, 15.06], [-10.72, -6.22, 15.42], [-11.4, -8.04, 15.83], [-14.43, -4.67, 15.98], [-16.94, -5.23, 16.74], [-9.25, -7.12, 16.89], [-15.68, -3.68, 17.3], [-13.3, -5.91, 17.66], [-14.22, -4.82, 18.59], [-12.42, -6.81, 18.87], [-16.37, -3.53, 19.16], [-11.54, -7.71, 20.09], [-14.9, -4.68, 20.45], [-10.66, -6.53, 20.92], [-12.85, -8.42, 20.98], [-16.09, -3.74, 21.79], [-13.36, -5.66, 21.87], [-14.91, -2.1, 22.3], [-17.49, -4.4, 22.58], [-12.54, -8.46, 23.47], [-11.78, -5.22, 24.03], [-9.65, -6.97, 24.28], [-10.7, -5.94, 25.19], [-13.04, -8.06, 25.33], [-15.23, -4.7, 25.87], [-11.67, -6.96, 26.14], [-2.67, 1.24, 38.16], [-2.02, -1.5, 37.45], [-6.41, 0.65, 36.38], [-3.87, 1.85, 35.63], [-2.62, -1.22, 34.61], [-0.05, -0.03, 33.87], [-4.89, 2.34, 32.23], [-4.15, -0.43, 31.6], [-1.02, 0.48, 30.57], [-6.12, 3.04, 29.69], [-4.83, -0.06, 28.82], [-2.31, 1.21, 28.11], [-4.57, -2.7, 38.16], [-9.66, -0.18, 37.45], [-8.31, -3.3, 36.38], [-5.77, -2.1, 35.63], [-10.26, 0.1, 34.61], [-7.7, 1.28, 33.87], [-6.72, -1.6, 32.3], [-6.07, -4.34, 31.52], [-8.6, 1.76, 30.49], [-8.07, -1.01, 29.82], [-6.7, -4.15, 28.7], [-4.23, -2.79, 28.0], [-12.21, -1.39, 38.16], [-11.56, -4.13, 37.45], [-10.21, -7.25, 36.38], [-7.67, -6.05, 35.63], [-12.16, -3.85, 34.61], [-9.6, -2.66, 33.87], [-8.6, -5.55, 32.34], [-13.74, -3.03, 31.6], [-10.54, -2.18, 30.85], [-9.99, -4.88, 29.92], [-14.27, -2.75, 28.77], [-11.63, -1.65, 28.28], [-14.11, -5.33, 38.16], [-13.46, -8.08, 37.45], [-17.85, -5.93, 36.38], [-15.31, -4.73, 35.63], [-14.06, -7.8, 34.61], [-11.5, -6.61, 33.87], [-16.31, -4.21, 32.34], [-15.62, -6.99, 31.73], [-12.47, -6.11, 30.75], [-11.85, -8.8, 29.83], [-16.24, -6.62, 28.97], [-13.66, -5.52, 28.21]], "largest_force_eV_per_A": 0.018}, "notes_on_the_results": {"warnings": ["The Fermi level has reached r²SCAN's own conduction band, whose carriers hold it back, so the barriers are less sure. The edges are read just behind the relaxed atoms.", "Sb has few states at its Fermi level, which its faces, strain or doping can therefore move, and it's calculated without spin–orbit coupling. On this k-mesh its slab shows a gap of 0.14 eV, within which that level is unsure, and the standard errors allow half of it.", "The joined cell has rearranged, moving an atom of O in Zn₂V₂O₇ by 1.4 Å, and another search could end elsewhere."]}, "run_times": ["structure search with the learned potential PET-MAD and D3 (268 atoms): 902 s on 16 vCPUs (AMD EPYC).", "r²SCAN+rVV10 potentials and edges of a bulk crystal in our DFT code (11 atoms): 6 s on 16 vCPUs (AMD EPYC).", "HSE06 band edges of a bulk crystal in our DFT code (11 atoms): 8 s on 16 vCPUs (AMD EPYC).", "r²SCAN+rVV10 relaxation of a slab in our DFT code, 3 runs (48 to 268 atoms): 73 to 1,590 s each on 16 vCPUs (Intel Xeon).", "r²SCAN+rVV10 single point of a slab in our DFT code, 2 runs (220 to 268 atoms): 211 to 900 s each on 60 vCPUs (Intel Xeon).", "r²SCAN+rVV10 single point of a slab in our DFT code (48 atoms): 96 s on 16 vCPUs (Intel Xeon)."]}